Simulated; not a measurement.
{"series": "Wet etching by water, helped by H₂PO₄⁻, with 3 further water molecules: Si–NHSiH₃, with NH₂ or F on the centre", "what_changes": "the number of F groups on the centre", "about": "These values are gathered from the members' own records, and the series may have further members that aren't given here. A pair of members is compared in the methods that have both. The methods disagree on it if two put it in opposite orders, each by more than any stated margin, and it's otherwise too close to tell if one is within that margin. Signs are counted likewise. A percentage is null where the mean size is within the margin. Agreement between methods doesn't show that they're right.", "quantities": [{"quantity": "the free-energy barrier at 25 °C, in kJ/mol, as the largest rise from the separate reactants, their complex or an intermediate", "methods_and_checks": ["Each cluster is a free molecule, whose name gives the bond that breaks after a dash, or as atoms 1 and 2 of its SMILES, and one step's rate isn't a film's etch rate. The functionals' values are def2-TZVPD single points by PySCF 2.15.1, in SMD water unless another continuum is named, on B3LYP-D4's structures, which a learned potential proposed, and with B3LYP-D4's vibrations. Any CCSD(T) is Psi4 1.11's DLPNO, with MP2's correction to the basis limit and ωB97M-V's solvation. The separate reactants are the cluster alone, and the etchant with its waters, each at 1 mol/L but for water, which is pure. Every method's barrier is along the path whose top is the lowest found by ωB97M-V, though it may start from a minimum beside that path, and every method's highest free energy is on that same path, which needn't be the lowest by the other methods. These calculations missed their check against measurements. ωB97M-V's barriers are 13 kJ/mol (17%) off on average for molecules in water, and order 49 of 53 clearly different pairs rightly, but its differences are about as far off as the measured ones are large. Against films' etch rates it's 27 kJ/mol (30%) off for Si, Ge and their compounds, and 44 (54%) too low for metals' oxides. It orders only 24 of 35 clear pairs of films rightly, and wrongly makes nitride faster than silica in dilute HF, and Ge slower than Si in H₂O₂.", "Water's own path also runs in such a bath, so a barrier above water's doesn't mean that this etchant slows the step."], "members": [{"member": "Si(NH₂)₃–NHSiH₃", "note": "Associative. Its record lists a doubt.", "ωB97M-V": 35.8, "PBE0-D3(BJ)": 36.4, "r²SCAN-D4": 33.6, "LC-ωPBE-D3(BJ)": 39.0, "ωB97M-V in C-PCM": 55.9}, {"member": "Si(NH₂)₂F–NHSiH₃", "note": "Associative.", "ωB97M-V": 37.9, "PBE0-D3(BJ)": 34.2, "r²SCAN-D4": 32.3, "LC-ωPBE-D3(BJ)": 37.6, "ωB97M-V in C-PCM": 39.3}, {"member": "SiF₃–NHSiH₃", "note": "Associative.", "PBE0-D3(BJ)": 43.5, "r²SCAN-D4": 44.6, "LC-ωPBE-D3(BJ)": 51.1, "ωB97M-V in C-PCM": 47.2}]}, {"quantity": "the path's highest free energy above the separate reactants at 25 °C, in kJ/mol", "methods_and_checks": ["Each cluster is a free molecule, whose name gives the bond that breaks after a dash, or as atoms 1 and 2 of its SMILES, and one step's rate isn't a film's etch rate. The functionals' values are def2-TZVPD single points by PySCF 2.15.1, in SMD water unless another continuum is named, on B3LYP-D4's structures, which a learned potential proposed, and with B3LYP-D4's vibrations. Any CCSD(T) is Psi4 1.11's DLPNO, with MP2's correction to the basis limit and ωB97M-V's solvation. The separate reactants are the cluster alone, and the etchant with its waters, each at 1 mol/L but for water, which is pure. Every method's barrier is along the path whose top is the lowest found by ωB97M-V, though it may start from a minimum beside that path, and every method's highest free energy is on that same path, which needn't be the lowest by the other methods. These calculations missed their check against measurements. ωB97M-V's barriers are 13 kJ/mol (17%) off on average for molecules in water, and order 49 of 53 clearly different pairs rightly, but its differences are about as far off as the measured ones are large. Against films' etch rates it's 27 kJ/mol (30%) off for Si, Ge and their compounds, and 44 (54%) too low for metals' oxides. It orders only 24 of 35 clear pairs of films rightly, and wrongly makes nitride faster than silica in dilute HF, and Ge slower than Si in H₂O₂.", "Water's own path also runs in such a bath, so a barrier above water's doesn't mean that this etchant slows the step."], "members": [{"member": "Si(NH₂)₃–NHSiH₃", "ωB97M-V": 35.8, "PBE0-D3(BJ)": 29.9, "r²SCAN-D4": 28.6, "LC-ωPBE-D3(BJ)": 28.3, "ωB97M-V in C-PCM": 55.9}, {"member": "Si(NH₂)₂F–NHSiH₃", "ωB97M-V": 37.9, "PBE0-D3(BJ)": 34.2, "r²SCAN-D4": 32.3, "LC-ωPBE-D3(BJ)": 37.6, "ωB97M-V in C-PCM": 39.3}, {"member": "SiF₃–NHSiH₃", "ωB97M-V": 24.4, "PBE0-D3(BJ)": 21.5, "r²SCAN-D4": 14.2, "LC-ωPBE-D3(BJ)": 18.5, "ωB97M-V in C-PCM": 26.4}], "agreement": {"margin": 4.0, "all methods": {"on_each_member's_sign": {"agree": 3, "disagree": 0}, "on_each_pair's_order": {"agree": 2, "disagree": 1}}, "PBE0-D3(BJ) against ωB97M-V": {"on_each_member's_sign": {"agree": 3, "disagree": 0}, "on_each_pair's_order": {"agree": 2, "disagree": 0, "too_close_to_tell": 1}, "mean_difference": -4.17, "mean_absolute_difference_as_percent_of_the_mean_size": 12.7, "mean_absolute_difference_in_changes_between_members_as_percent_of_their_mean_size": 22.2}, "r²SCAN-D4 against ωB97M-V": {"on_each_member's_sign": {"agree": 3, "disagree": 0}, "on_each_pair's_order": {"agree": 2, "disagree": 0, "too_close_to_tell": 1}, "mean_difference": -7.67, "mean_absolute_difference_as_percent_of_the_mean_size": 23.4, "mean_absolute_difference_in_changes_between_members_as_percent_of_their_mean_size": 34.1}, "LC-ωPBE-D3(BJ) against ωB97M-V": {"on_each_member's_sign": {"agree": 3, "disagree": 0}, "on_each_pair's_order": {"agree": 2, "disagree": 0, "too_close_to_tell": 1}, "mean_difference": -4.57, "mean_absolute_difference_as_percent_of_the_mean_size": 14.0, "mean_absolute_difference_in_changes_between_members_as_percent_of_their_mean_size": 53.3}, "ωB97M-V in C-PCM against ωB97M-V": {"on_each_member's_sign": {"agree": 3, "disagree": 0}, "on_each_pair's_order": {"agree": 2, "disagree": 0, "too_close_to_tell": 1}, "mean_difference": 7.83, "mean_absolute_difference_as_percent_of_the_mean_size": 24.0, "mean_absolute_difference_in_changes_between_members_as_percent_of_their_mean_size": 138.5}}}]}